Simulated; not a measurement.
{"property": "nucleation of a metal on a surface: a small cluster", "metal": "Pt", "atoms": 3, "substrate": "Si(100)-(2×1), with one H on each dimer atom", "series": ["Pt clusters on Si(100)-(2×1), with one H on each dimer atom, by the number of atoms", "Clusters of 3 atoms on Si(100)-(2×1), with one H on each dimer atom, by the metal", "Clusters of 3 Pt atoms, by the substrate"], "slab": "The slab was cut from the bulk crystal, with 7 atomic layers and an H-capped back. The lowest 2 layers and their H are held. Its cell has 80 atoms. This is the flat monohydride, whereas a wafer that was last cleaned in HF is rougher and richer in H.", "method": "Plane-wave PAW DFT, with a dipole correction, a 2×2 k-mesh shifted off Γ and 0.03 eV of Gaussian smearing, from which the energies are extrapolated to none. r²SCAN+rVV10 (cutoff 570 eV) chose the structures. PBEsol (510 eV) and rev-vdW-DF2 (510 eV) relaxed those again wherever they give a value, with no wider search. All are on r²SCAN+rVV10's lattice. In the DFT code each final energy had a search for lower electronic states with collinear spins, which doesn't try every magnetic order. There is no spin–orbit, zero-point or thermal term, and no vibrations were calculated. The free atom is in each method's lowest state, which needn't be the real atom's.", "search": "The learned potentials PET-MAD-S v1.6.0 and PET-OMat-S v1.0.0 (with D3) and a third one relaxed 594 random, grown and altered starts, some of them as deep as the lone adatom, and any that split or came within 4.3 Å of its periodic image was dropped. r²SCAN+rVV10 at 450 eV on a 1×1 k-mesh shifted off Γ began to relax 15 of their low structures, and went on with 4, of which 2 had the full settings. A potential also chose some of the relaxations' steps, but every structure here ends on DFT's own forces (at most 0.06 eV/Å, or 0.08 in the other relaxed methods). The lone adatom was relaxed from a structure that another search had found.", "definitions": "On the learned potentials most of this metal's clusters break bonds of this surface, so flat and heaped ones aren't compared. The energies are of the lowest structure that was met by relaxing clusters onto the surface, and include any reaction, so the binding against free atoms is only a lower bound. A positive binding is a gain.", "known_errors": "This method missed our own marks against measurements. In r²SCAN+rVV10, dimers' binding on metals had a median error of 47% (0.09 eV; always guessing the measured median gives 34%), too strong in 6 of 14, with the right sign in 10 of 11 changes over 0.1 eV. Lone atoms' binding, nearly all on metals, had a median error of 26% (0.53 eV; always guessing the measured median gives 15%), too strong in 21 of 26, with the right sign in 48 of 62 changes over 0.1 eV. Whether the flat cluster of six is the lower gave the observed wetting in 50 of 59 pairs, and wrongly said 'wets' in 9 and 'does not wet' in 0, while guessing that metals alone are wetted gets 50. No nitride, silica or passivated face was among these. A search of twice the effort from another seed, on 5 random pairs of this sort, ended over 0.1 eV lower for 3 of 10 structures and as much higher for 1 (by at most 0.6 eV, or 4% of that one's binding against free atoms).", "doubts": ["Some of these results are doubtful; see the notes after them."], "energies_eV": {"binding per atom, against lone adatoms": {"r²SCAN+rVV10": 0.33, "PBEsol": 0.27, "rev-vdW-DF2": 0.47}, "energy per atom over the bulk metal": {"r²SCAN+rVV10": 0.38, "PBEsol": 0.19, "rev-vdW-DF2": 0.33}, "binding per atom, against free atoms": {"r²SCAN+rVV10": 5.73, "PBEsol": 6.23, "rev-vdW-DF2": 5.57}}, "agreement_on_the_sign": {"binding per atom, against lone adatoms": "all 3 methods agree"}, "structures_in_r²SCAN+rVV10": {"surface_cell_ang": [[10.87, 0.0], [0.0, 10.87]], "lowest": {"shape": "planar", "distances_between_neighbours_ang": [2.77, 2.81, 3.21], "each_atom's_nearest_in_the_slab_ang": ["Si 2.40, Si 2.42, Si 2.50, Si 2.60, Si 2.65", "Si 2.31, Si 2.36, Si 2.46, Si 2.57", "Si 2.40, Si 2.41, Si 2.46, Si 2.50, Si 2.58"], "heights_over_the_clean_slab's_highest_atom_but_H_ang": [-1.37, -0.01, -1.36], "slab_bonds_parted": {"Si–Si": 2}, "largest_move_of_a_slab_atom_but_H_ang": 2.01, "atoms'_Hirshfeld_moments_muB": [0.0, 0.0, 0.0], "moment_of_the_cell_muB": 0.0, "highest_filled_and_lowest_empty_level_on_the_mesh_from_the_vacuum_eV": [-5.06, -4.02], "binding_within_the_cluster_lifted_off_and_frozen_eV": 5.16, "binding_of_that_frozen_cluster_to_the_slab_eV": 12.02, "distance_to_its_periodic_image_ang": 8.1, "atoms_from_its_middle_ang": ["Pt 0.65 1.57 -0.46", "Pt 0.78 -1.33 0.91", "Pt -1.43 -0.25 -0.45"], "nearest_slab_atoms_ang": ["Si 2.58 -2.09 -0.32", "Si -0.41 0.55 1.69", "Si 0.21 2.82 1.54", "Si -2.72 0.14 1.55", "Si -3.22 -1.87 -0.42", "Si 2.12 3.50 -0.37", "Si -1.72 1.91 -1.60", "Si 0.89 -0.70 -1.47", "Si 1.34 -3.83 0.99", "H 1.05 -3.83 2.46", "Si 2.20 0.72 -2.93", "Si 3.60 2.07 -1.57", "Si -0.46 -2.01 -2.96", "Si -3.15 0.73 -3.08", "Si -0.51 3.35 -3.05", "Si -1.82 -3.39 -1.59"]}}, "lone_adatom": {"binding_against_the_free_atom_eV": {"r²SCAN+rVV10": 5.4, "PBEsol": 5.96, "rev-vdW-DF2": 5.11}, "in_r²SCAN+rVV10": {"each_atom's_nearest_in_the_slab_ang": ["Si 2.36, Si 2.36, Si 2.38, Si 2.47, Si 2.47, Si 2.65"], "heights_over_the_clean_slab's_highest_atom_but_H_ang": [-1.4], "largest_move_of_a_slab_atom_but_H_ang": 0.17, "atoms'_Hirshfeld_moments_muB": [0.0], "moment_of_the_cell_muB": 0.0, "highest_filled_and_lowest_empty_level_on_the_mesh_from_the_vacuum_eV": [-4.87, -3.63]}}, "free_atom's_unpaired_electrons": {"r²SCAN+rVV10": 2.0, "PBEsol": 2.0, "rev-vdW-DF2": 2.0, "HSE06+D3(BJ)": 2.0}, "bulk_metal_cohesive_energy_eV": {"r²SCAN+rVV10": 6.11, "PBEsol": 6.41, "rev-vdW-DF2": 5.9}, "clean_slab_in_r²SCAN+rVV10": {"band_edges_from_the_vacuum_on_a_2x2_mesh_through_Gamma_eV": [-5.19, -3.77]}, "other_runs": "Those of the lone adatom, the clean slab and the other references are in this pair's record of two atoms, and each smaller cluster's in its own.", "notes_on_the_results": {"doubts": ["The lone adatom lies 1.4 Å below the slab's highest atom but H, and so in the surface or a hollow of it.", "An atom of the lowest cluster of 2 lies 3.0 Å below the slab's highest atom but H, and so in the surface or a hollow of it.", "An atom of the lowest cluster lies 1.4 Å below the slab's highest atom but H, and so in the surface or a hollow of it.", "The lowest cluster of 2 lies at another depth than this size's, by over 1.5 Å. So a binding that counts from such a one includes a change of place, and can be large and of either sign.", "No energy in rev-vdW-DF2 is given that would use r²SCAN+rVV10's lowest cluster of 2. ", "On the learned potentials, bonds of the slab parted under 100% of the clusters of four that were let down on it. Such structures are many, so a lower one may well have been missed, for the lone adatom too.", "The program questioned the state or energy of the free atom in PBEsol (fractionally_occupied_shell) and the free atom in rev-vdW-DF2 (fractionally_occupied_shell)."]}, "run_times": ["relaxations with a learned potential, and not DFT, 2 runs (83 atoms): 10 to 27 s each on one shared H100.", "search for a cluster's structures on the learned potential PET-MAD-S v1.6.0 (83 atoms): 1,115 s on 8 vCPUs (AMD EPYC).", "search for a cluster's structures on the learned potential PET-OMat-S v1.0.0 (83 atoms): 708 s on 8 vCPUs (AMD EPYC).", "r²SCAN+rVV10 points of a first look at a cluster, in the DFT code, 4 runs (83 atoms): 63 to 259 s each on 8 vCPUs (AMD EPYC, Intel Xeon).", "r²SCAN+rVV10 points of a first look at a cluster (first steps chosen on PET-MAD-S v1.6.0, corrected to them), in the DFT code, 2 runs (83 atoms): 131 to 202 s each on 8 vCPUs (AMD EPYC, Intel Xeon).", "r²SCAN+rVV10 points of a first look at a cluster (first steps chosen on PET-OMat-S v1.0.0, corrected to them), in the DFT code, 3 runs (83 atoms): 103 to 287 s each on 8 vCPUs (AMD EPYC, Intel Xeon).", "r²SCAN+rVV10 points that relax a cluster (first steps chosen on PET-OMat-S v1.0.0, corrected to them), in the DFT code (83 atoms): 39 s on 8 vCPUs (AMD EPYC 9755).", "r²SCAN+rVV10 points that relax a cluster, with the search for lower states (first steps chosen on PET-OMat-S v1.0.0, corrected to them), in the DFT code (83 atoms): 467 s on 16 vCPUs (Intel Xeon).", "search for a cluster's structures at the lone adatom's depth, on the learned potential PET-MAD-S v1.6.0, 2 runs (83 atoms): 140 to 206 s each on 16 vCPUs (AMD EPYC).", "search for a cluster's structures at the lone adatom's depth, on the learned potential PET-OMat-S v1.0.0, 2 runs (83 atoms): 80 to 107 s each on 16 vCPUs (AMD EPYC, Intel Xeon).", "r²SCAN+rVV10 points of a first look at a cluster (first steps chosen on PET-MAD-S v1.6.0, corrected to them), in the DFT code, 2 runs (83 atoms): 17 to 27 s each on one H100.", "r²SCAN+rVV10 points of a first look at a cluster (first steps chosen on PET-OMat-S v1.0.0, corrected to them), in the DFT code, 4 runs (83 atoms): 18 to 41 s each on one H100.", "r²SCAN+rVV10 points that relax a cluster (first steps chosen on PET-OMat-S v1.0.0, corrected to them), in the DFT code, 2 runs (83 atoms): 12 to 14 s each on one H100.", "r²SCAN+rVV10 points that relax a cluster (first steps chosen on PET-MAD-S v1.6.0, corrected to them), in the DFT code (83 atoms): 18 s on one H100.", "r²SCAN+rVV10 points that relax a cluster, with the search for lower states (first steps chosen on PET-OMat-S v1.0.0, corrected to them), in the DFT code (83 atoms): 28 s on one H100.", "PBEsol points that relax a cluster, with the search for lower states (first steps chosen on PET-OMat-S v1.0.0, corrected to them), in the DFT code (83 atoms): 22 s on one H100.", "rev-vdW-DF2 points that relax a cluster, with the search for lower states (first steps chosen on PET-OMat-S v1.0.0, corrected to them), in the DFT code (83 atoms): 32 s on one H100.", "r²SCAN+rVV10 single points of a cluster lifted off its slab, with the search for lower states, in the DFT code (3 atoms): 27 s on one H100."]}